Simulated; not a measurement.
{"formula": "Cs2BeBr4", "space_group": "Pnma", "property": "relaxed structure and formation energy", "method": {"name": "r²SCAN+rVV10", "program": "dft"}, "notes": ["A learned potential took the relaxation's first steps, and DFT finished it. No distortion of lower symmetry was looked for, except any that an order of spins or orbitals brings, so the crystal may be unstable against one.", "The hull is built from a list of measured and predicted phases of these elements, in the same method. Most of those were relaxed by a learned potential and then loosely by DFT, which in a few left the potential's cell as it was.", "A label such as Cs1 counts that element's sites, in the structure's order.", "The formation energy is relative to bcc Cs, hcp Be and solid Br₂.", "Our list of phases has no other structure of this formula, so none was compared.", "The gap of a halide in r²SCAN+rVV10 is typically 25 to 35% too narrow, by our tests."], "structure": {"cell": {"a": 10.041, "b": 7.443, "c": 12.92}, "sites": [["Cs", "4c", 0.0285, 0.25, 0.1691], ["Cs", "4c", 0.3502, 0.25, 0.895], ["Be", "4c", 0.2529, 0.25, 0.5815], ["Br", "4c", 0.1939, 0.25, 0.4183], ["Br", "4c", 0.4706, 0.25, 0.6048], ["Br", "8d", 0.1695, 0.0095, 0.6535]], "relaxed_in": "r²SCAN+rVV10", "before_relaxation": {"source": "a guess, made by putting other elements into another crystal's structure, and relaxing or resizing it with learned potentials", "space_group": "Pnma", "cell": {"a": 10.131, "b": 7.537, "c": 13.2}, "sites": [["Cs", "4c", 0.0243, 0.25, 0.1691], ["Cs", "4c", 0.357, 0.25, 0.8955], ["Be", "4c", 0.2541, 0.25, 0.5834], ["Br", "4c", 0.19, 0.25, 0.4242], ["Br", "4c", 0.47, 0.25, 0.6022], ["Br", "8d", 0.1737, 0.0116, 0.6553]]}}, "values": {"formation_energy_eV_per_atom": -1.755, "energy_above_hull_meV_per_atom": 0, "cohesive_energy_eV_per_atom": 3.38, "band_gap_eV": 5.34, "gap_is_direct": true, "least_direct_gap_eV": 5.34, "density_g_per_cm3": 4.09, "volume_Å3_per_atom": 34.49, "magnetic_order": "none", "dimensions_of_bonding": 3, "is_polar": false, "nearest_neighbours_Å": {"Be–Br": 2.18, "Cs–Br": 3.54}, "neighbours": {"Cs1": "9 Br at 3.54 to 3.81 Å", "Cs2": "11 Br at 3.73 to 4.21 Å and 2 Be at 4.05 and 4.17 Å", "Be": "4 Br (2 at 2.18, 1 at 2.19 and 1 at 2.21 Å) [BeBr₄ tetrahedron]", "Br1": "1 Be at 2.19 Å and 5 Cs at 3.54 to 4.21 Å", "Br2": "1 Be at 2.21 Å and 5 Cs (1 at 3.59, 3 at 3.81 and 1 at 3.94 Å)", "Br3": "1 Be at 2.18 Å and 5 Cs at 3.60 to 4.03 Å"}, "lowest_mixture_of_other_formulas": [{"formula": "Cs3BeBr5", "space_group": "I4/mcm", "share_of_atoms": 0.643, "formation_energy_eV_per_atom": -1.819, "structure_is_by_analogy": true}, {"formula": "CsBeBr3", "space_group": "C2/m", "share_of_atoms": 0.357, "formation_energy_eV_per_atom": -1.577, "structure_is_by_analogy": true}], "energy_above_that_mixture_meV_per_atom": -22}, "notes_on_the_results": {"notes": ["The relaxed crystal is itself among the listed phases, one built by analogy with a form of Cs₂ZnBr₄.", "No moments survive from a start with parallel spins.", "The band gap is direct, at Γ. The valence bands are as high at a point near k = (0.33, 0, 0), to within 0.01 eV. Here k is in the reciprocal axes of the conventional cell."], "on_the_method": {"known_error": "On compounds with a large volume per atom in our tests, it missed measured formation enthalpies by 0.06 eV per atom and volumes by 1.7% on average. Its competing phases and elements may have used any of our builds. Put on one zero, their energies agreed within 0.13 meV per atom in nine of ten, but about one magnetic run in fifty ended in another state."}}, "run_times": {"relaxation_and_ground_state": ["The learned potential PET-MAD, first guess at the structure, which DFT may not use (28 atoms): 13 s on 4 vCPUs (AMD EPYC).", "r²SCAN+rVV10 single point, 2 runs (28 atoms): 12 s (12 k-points, spin-polarised) and 19 s (54 k-points) on 16 vCPUs (Intel Xeon).", "r²SCAN+rVV10 relaxation (28 atoms, 12 k-points, 5 steps): 15 s on 16 vCPUs (Intel Xeon).", "r²SCAN+rVV10 single point with band energies, 3 runs (28 atoms, 12 k-points): from 13 s (bands at 8 k-points) to 33 s (bands at 46 k-points) on 16 vCPUs (Intel Xeon), summing to 60 s.", "Together these used 29 vCPU-minutes."]}}